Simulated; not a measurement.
{"formula": "YPd3In2", "space_group": "Pnma", "property": "orbital make-up of the electronic states", "method": {"name": "r²SCAN, with Löwdin's projections of the states", "program": "our DFT code", "known_error": "In our tests on 61 crystals, our DFT code and VASP agreed within 0.05 eV on a centre and 1 point on a share nine times in ten, but another choice of orbitals often changes a share by 10 to 60% of itself, and typically moves a centre by 0.1 eV, or by 0.3 for an early metal's d and 0.7 for a metal's p."}, "notes": ["Our DFT code projects the states on free atoms' orbitals, made orthogonal by Löwdin's method, and our own script averages over energy, so counts and shares are approximate.", "A shell's centre is the mean energy of the middle 80% of its filled states, over all its element's atoms, and its marks are the means around their 10% and 90% points. Its count includes its share of the bonds, so a formally empty shell has one too.", "Energies are from the Fermi level, and states are counted down to −12 eV, or −17 for Y 4d, In 5s and In 5p. A shell may have gaps between its marks, so its centre is a mean and needn't be a level. Weight in a distant band can pull a mark far out, and the centre too.", "Densities of states are of both spins, and are converged to about 5%, except beside narrow peaks and in dips. Those at the Fermi level are averaged over about 0.1 eV, so beside a steep edge they take in its tail.", "The rest of the states lies in shells that aren't named, such as most elements' outer s, or in no orbital, as between the atoms. Most metals' empty p shells aren't projected on, so their neighbours' counts and shares take in part of that weight.", "The d shell of Y is wide enough to take in part of the neighbours' states, so its weight in the filled states and at the Fermi level can be too high.", "These states are calculated without spin–orbit coupling, which would split In 5p."], "values": {"filled_shells": {"Y 4d": {"electrons_per_atom": 1.9, "centre_eV": -2.7, "lower_mark_eV": -5.9, "upper_mark_eV": -0.4}, "Pd 4d": {"electrons_per_atom": 9.3, "centre_eV": -3.21, "lower_mark_eV": -4.5, "upper_mark_eV": -1.9}, "In 5s": {"electrons_per_atom": 1.1, "centre_eV": -6.29, "lower_mark_eV": -8.3, "upper_mark_eV": -1.8}, "In 5p": {"electrons_per_atom": 2.2, "centre_eV": -3.17, "lower_mark_eV": -6.4, "upper_mark_eV": -0.5}}, "states_at_the_fermi_level_per_eV_per_atom": 0.36, "mean_states_per_eV_per_atom_in_ranges_from_the_fermi_level": {"−1.5 to 0 eV": 0.44, "−0.3 to 0 eV": 0.33, "0 to 0.3 eV": 0.42, "0 to 1.5 eV": 0.39}, "shares_at_the_fermi_level_percent": {"In 5p": 36, "Pd 4d": 24, "Y 4d": 23, "In 5s": 5, "the rest": 12}, "states_at_the_fermi_level_per_eV_per_atom_of_its_element": {"Y 4d": 0.5, "Pd 4d": 0.17, "In 5s": 0.052, "In 5p": 0.39}}, "structure": {"cell": {"a": 10.356, "b": 4.573, "c": 9.672}, "sites": [["Y", "4c", 0.2244, 0.25, 0.0504], ["Pd", "4c", 0.1282, 0.25, 0.3542], ["Pd", "4c", 0.238, 0.25, 0.7519], ["Pd", "4c", 0.472, 0.25, 0.6041], ["In", "4c", 0.0112, 0.25, 0.6119], ["In", "4c", 0.3981, 0.25, 0.3333]], "relaxed_in": "r²SCAN", "starting_structure": "a guess, made by putting other elements into another crystal's structure, and relaxing or resizing it with learned potentials"}, "ground_state": {"method": "r²SCAN", "program": "our DFT code", "energy_above_hull_meV_per_atom": 0, "magnetic_order": "none"}, "notes_on_the_results": {"notes": ["Within 1.5 eV of the Fermi level the density of states, per eV and atom and averaged over about 0.1 eV, is highest (0.59) at the lower end of that range. Within 1.5 eV of the Fermi level it is lowest (0.29) at +0.95 eV."]}, "run_times": {"this_property": ["Our DFT code, r²SCAN single point with density of states (24 atoms, 128 k-points, 686-point k-mesh for the density of states): 2.9 min on 16 vCPUs (Intel Xeon)."]}}